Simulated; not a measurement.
{"material": "P4₂/mnm MoO₂(001) on P4₂/mnm PbO₂(110)", "family": "metals on semiconductors and insulators", "design": {"substrate": "PbO2", "film": "MoO2 P4_2/mnm", "fit": 1}, "method": "Our DFT code. r²SCAN+rVV10 with PAW at 480 eV and a dipole correction, on two stoichiometric slabs that meet at one interface, in vacuum. A metal's slab is about 12 Å thick, and another's about 18 to 22 Å, or less in the densest crystals. The learned potential PET-MAD, with D3, thins the strained film, relaxes each slab's far face, and searches the placings of a few stored endings. It moves a magnetic metal, and some other magnets, only as a whole, and those thin as a usual metal does. For up to three pairs of endings, DFT then relaxes up to 6 Å on each side of the interface, with the rest of the film rigid, and the same atoms of each slab alone. The values are those of the pair with the highest work of separation less the cost of its two cuts, which is the potential's less what the bare slabs gain in DFT. Band edges are the unstrained bulk crystals' in HSE06, plus spin–orbit shifts from r²SCAN in VASP where an element is as heavy as Cu (in a magnet, only with Se, Br, Te or I). They are lined up by the atoms' potentials in each slab's middle, and followed to the interface along any field there. Where a metal's carriers enter r²SCAN's own bands, they are read just behind the relaxed atoms. The crystals were relaxed once beforehand in VASP's r²SCAN+rVV10, and PET-MAD ranked their faces.", "check_against_measurements": {"summary": "The barriers were compared with published measurements on 249 pairs, whatever face was measured and with a pair's two barriers related by its measured gap, and were 0.45 eV off for electrons and 0.53 for holes (root mean square), with the largest misses on wide gaps. Their differences between two substrates under one metal beat predicting none, though for electrons only narrowly without the gaps of over 5 eV, but those between two metals on one substrate didn't: they were 0.44 eV off against 0.38, though 70% of those measured at 0.2 eV or more had the right sign. The works were compared with those of 62 pairs, mostly from liquid drops on ceramics or glass and then raised by 28% (the median by which the solid metals' calculated surface energies exceed their liquids' measured surface tensions), and were 0.76 J/m² too high on average, most of all on nitrides, SiC and diamond, and their differences were worse than predicting none (1.04 against 0.54 J/m²). The dipole is unchecked. Where two metals' barriers were calculated to differ by 0.65 eV or more, the measured difference was typically a third of that, so a ranking of metals is the calculation's, and may not hold in real contacts. The 25 electron barriers that were calculated at 0.6 eV or less, with 1.5 eV or more for holes, were 0.5 eV too low on average. About a fifth of the library was added after this comparison: most of its magnets, ordered alloys and semimetals, every crystal of over 24 atoms, and those with Pr, Nd or a noble gas. Eleven electron barriers with those metals, seven of them Cr's, were then 0.77 eV off, or 0.43 without Cr on BN, which was 2.2 eV too low. Three more were stopped unfinished.", "properties": {"electron barrier": {"bar": "missed, with an error in a change of substrate of 0.63 eV, against a bar of 0.40 and 1.31 for predicting no change", "least_change_taken_as_resolved": "0.65 eV"}, "hole barrier": {"bar": "missed, with an error in a change of substrate of 0.80 eV, against a bar of 0.40 and 1.71 for predicting no change", "least_change_taken_as_resolved": "0.8 eV"}}, "failed": {"a barrier's change between two metals on one substrate": "an error of 0.44 eV, against a bar of 0.40 and 0.38 for predicting no change", "work of separation": "an error in a change of 1.04 J/m², against a bar of 0.45 and 0.54 for predicting no change"}}, "known_limit": "Against measurements of liquid metals on crystals with a gap, this method's works of separation did worse than predicting no change. They are those of ideal, clean faces, and can be many times the measured ones, above all on diamond, SiC and nitrides.", "no_result": "PbO₂ has no gap in HSE06 with spin–orbit coupling.", "run_times": ["r²SCAN+rVV10 potentials and edges of a bulk crystal in our DFT code (6 atoms): 19 s on 16 vCPUs (Intel Xeon).", "HSE06 band edges of a bulk crystal in our DFT code (6 atoms): 9 s on 16 vCPUs (AMD EPYC).", "structure search with the learned potential PET-MAD and D3 (138 atoms): 335 s on 16 vCPUs (AMD EPYC)."]}